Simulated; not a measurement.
{"material": "Pa-3 ZnSe₂(100) on P4₂/mnm NiF₂(110)", "family": "junctions of semiconductors and insulators", "design": {"substrate": "NiF2", "film": "ZnSe2", "fit": 1}, "method": "One abrupt interface between two stoichiometric slabs in vacuum, at 0 K, with the film strained to the substrate. Indices are on the axes of each space group's standard setting. Each crystal was relaxed beforehand in r²SCAN+rVV10 in VASP. The learned potential PET-MAD ranked its faces and endings, and with D3 chose the arrangement, and but for magnetic metals and some other magnets set the film's thinning and inner displacements and each slab's far face, which DFT holds as they are. r²SCAN+rVV10 in our DFT code (PAW, 480 eV, dipole correction) relaxed up to 6 Å on each side of the interface, and the same atoms of each slab alone, for up to three pairs of endings. The values are those of the pair with the highest work of separation less the cost of its two cuts, which is the potential's less what the bare slabs gain in DFT. Band edges are those of the unstrained bulk crystals in HSE06, plus any spin–orbit shift from r²SCAN in VASP, lined up by the atoms' potentials in each slab's middle, and followed to the interface along any field there.", "check_against_measurements": {"summary": "The valence offsets were compared with published measurements on 103 pairs, whatever face was measured, and the conduction offsets on 40, many of them derived from measured gaps. They were 0.91 and 0.93 eV off (root mean square). Half of the valence offsets were within 0.38 eV, but 19 missed by over 1 eV, and the worst by 3.9 eV. Sorted afterwards, those with a face that is said to be made neutral by a partly filled plane, or with a warning of a field, did no better than predicting no change, and those with a gap of over 6 eV were about 1.2 eV off. The work and the dipole are unchecked. About a fifth of the library was added after this comparison: most of its magnets, ordered alloys and semimetals, every crystal of over 24 atoms, and those with Pr, Nd or a noble gas.", "properties": {"valence offset": {"bar": "missed, with a mean error in a change of 0.92 eV, against a bar of 0.35 and 1.76 for predicting no change", "least_change_taken_as_resolved": "0.95 eV"}, "conduction offset": {"bar": "missed, with a mean error in a change of 0.70 eV, against a bar of 0.35 and 1.42 for predicting no change", "least_change_taken_as_resolved": "0.95 eV"}}}, "warnings": ["HSE06 can miss a magnet's gap by over 1 eV. It makes those of iron(III)'s and chromium(III)'s oxides too wide, and those of manganese(II)'s compounds too narrow.", "Nothing tests how far the two crystals would react in time, or whether this interface could be grown. Other faces, endings or oxygen contents can give very different values."], "substrate": {"formula": "NiF2", "space_group": "P4_2/mnm", "lattice_lengths_A": [4.618, 4.618, 3.058], "face": "(110)", "cells_in_the_ending": 1, "outer_planes_before_relaxing": "F, Ni₂F₂ at 1.3 Å, F at 2.6 Å", "on_the_relaxed_bare_face": "each element's outermost atom lies at a depth of 0.0 Å for F and 1.2 Å for Ni", "space_group_note": "The group is that without the spins. The cell was relaxed in a magnetic order of lower symmetry.", "hse06_gap_eV": 5.99, "r2scan_rvv10_gap_without_spin_orbit_coupling_eV": 3.04, "spin_orbit_coupling_included": false, "bare_ionisation_energy_eV": 9.38, "bare_electron_affinity_eV": 3.39}, "film": {"formula": "ZnSe2", "space_group": "Pa-3", "lattice_lengths_A": [6.28, 6.28, 6.28], "face": "(100)", "cells_in_the_ending": 1, "outer_planes_before_relaxing": "Se₂, Zn₂ at 0.7 Å, Se₂ at 1.4 Å", "on_the_relaxed_bare_face": "each element's outermost atom lies at a depth of 0.0 Å for Se and 1.0 Å for Zn", "note": "The lattice lengths are the unstrained crystal's, and the bare levels the strained film's.", "hse06_gap_eV": 1.65, "r2scan_rvv10_gap_without_spin_orbit_coupling_eV": 1.12, "spin_orbit_coupling_included": true, "bare_ionisation_energy_eV": 5.29, "bare_electron_affinity_eV": 3.64}, "fit": "1 cell of ZnSe₂(100) on 2 of NiF₂(110), with [001] along [001], in 39.9 Å² and 120 atoms; the film is strained by +4.0% and −2.6% in the plane and +0.0% along its normal", "values": {"valence_offset_eV": 2.83, "conduction_offset_eV": -1.51, "work_of_separation_J_per_m2": 0.66, "shortest_distance_across_A": 2.21, "interface_dipole_eV": -1.26, "alignment": "straddling (type I), with the lower conduction edge in ZnSe₂ and the higher valence edge in ZnSe₂"}, "standard_errors": {}, "definitions": {"valence_offset_eV": "The film's valence edge less the substrate's.", "conduction_offset_eV": "The film's conduction edge less the substrate's.", "work_of_separation_J_per_m2": "The energy to part the interface into two relaxed slabs, with the film still strained.", "shortest_distance_across_A": "The shortest distance between an atom of the substrate and one of the film.", "interface_dipole_eV": "How far joining raises the film's levels against the substrate's, from where a common vacuum level puts them."}, "search": ["the learned potential PET-MAD, with D3's dispersion, relaxed 32 placings, and has a work of separation of 0.39 J/m² for this one", "NiF₂ ends, before relaxing and in one cell of its face, in F, Ni₂F₂ at 1.3 Å, F at 2.6 Å", "ZnSe₂ ends, before relaxing and in one cell of its face, in Se₂, Zn₂ at 0.7 Å, Se₂ at 1.4 Å", "the potential has no spin, and was given Mg in place of Ni"], "other_endings": [], "bonding": "shortest distance across 2.21 Å (Zn–F, the film's atom first); contacts within 1.17 times their covalent radii and 0.7 Å of both atoms' shortest: Se–Ni 5.0 per nm² at 2.61–2.66 Å", "magnetism": ["bulk NiF₂ is antiferromagnetic, with 1.7 µB on Ni, which came lowest from 7 collinear starts in VASP's r²SCAN before it was relaxed, by 14 meV for each magnetic atom; longer and non-collinear orders weren't tried, and the real crystal's may differ", "in our DFT code's spheres, which differ from VASP's, its magnetic atoms nearest the interface have 1.6 to 1.7 µB on Ni, against 1.7 µB on Ni at the bare face; inside the slab they have 1.7 µB on Ni", "NiF₂'s cells are counted as magnetic ones, and its slab's moments needn't cancel", "with spins started as in the bulk, the joined cell has 0.0 µB, and its parts 0.0"], "moments_of_the_structures_atoms_bohr_magnetons": [-0.09, 1.66, -1.68, 0.04, 0.04, -0.02, -0.02, 1.7, -1.69, 0.03, 0.03, -0.04, -0.04, 1.7, -1.7, 0.04, 0.04, -0.03, -0.03, 1.7, -1.7, 0.04, 0.04, -0.04, -0.04, 1.7, -1.7, 0.04, 0.04, -0.03, -0.04, 1.64, -1.7, 0.04, 0.04, -0.07, -0.09, 1.66, -1.68, 0.04, 0.04, -0.02, -0.02, 1.7, -1.69, 0.03, 0.03, -0.04, -0.04, 1.7, -1.7, 0.04, 0.04, -0.03, -0.03, 1.7, -1.7, 0.04, 0.04, -0.04, -0.04, 1.7, -1.7, 0.04, 0.04, -0.03, -0.04, 1.64, -1.7, 0.04, 0.04, -0.07, 0.0, 0.0, 0.0, 0.0, 0.0, 0.0, 0.0, 0.0, 0.0, 0.0, 0.0, 0.0, 0.0, 0.0, 0.0, 0.0, 0.0, 0.0, 0.0, 0.0, 0.0, 0.0, 0.0, 0.0, 0.0, 0.0, 0.0, 0.0, 0.0, 0.0, 0.0, 0.0, 0.0, 0.0, 0.0, 0.0, 0.01, 0.01, 0.0, 0.0, 0.0, 0.0, 0.0, 0.0, 0.0, 0.0, 0.04, 0.04], "structure": {"cell_A": [[6.116, 0.0, 0.0], [0.0, 6.531, 0.0], [0.0, 0.0, 57.6]], "symbols": "F Ni Ni F F F F Ni Ni F F F F Ni Ni F F F F Ni Ni F F F F Ni Ni F F F F Ni Ni F F F F Ni Ni F F F F Ni Ni F F F F Ni Ni F F F F Ni Ni F F F F Ni Ni F F F F Ni Ni F F F Se Se Zn Zn Se Se Se Se Zn Zn Se Se Se Se Zn Zn Se Se Se Se Zn Zn Se Se Se Se Zn Zn Se Se Se Se Zn Zn Se Se Se Se Zn Zn Se Se Se Se Zn Zn Se Se", "substrate_atoms": 72, "positions_from_the_learned_potential_A": [[6.12, 0.0, 6.91], [6.12, 3.27, 8.3], [1.53, 6.53, 8.05], [1.53, 2.04, 8.09], [1.53, 4.5, 8.09], [0.0, 6.53, 9.45], [6.12, 3.27, 10.2], [0.0, 6.53, 11.42], [1.53, 3.26, 11.5], [1.53, 5.24, 11.46], [1.53, 1.29, 11.45], [0.0, 3.27, 12.74], [0.0, 0.0, 13.43], [0.0, 3.27, 14.72], [1.53, 0.0, 14.72], [1.53, 1.98, 14.72], [1.53, 4.55, 14.72], [0.0, 0.0, 16.01], [0.0, 3.27, 16.69], [0.0, 0.0, 17.98], [1.53, 3.27, 17.98], [1.53, 5.24, 17.98], [1.53, 1.29, 17.98], [0.0, 3.27, 19.27], [0.0, 0.0, 19.96], [6.11, 3.27, 21.25], [1.53, 6.53, 21.21], [1.53, 1.97, 21.26], [1.54, 4.55, 21.25], [0.0, 6.51, 22.48], [6.11, 3.3, 23.22], [0.01, 6.53, 24.39], [1.51, 3.26, 24.57], [1.53, 5.27, 24.52], [1.54, 1.25, 24.54], [6.1, 3.01, 25.73], [3.06, 0.0, 6.91], [3.06, 3.27, 8.3], [4.59, 6.53, 8.05], [4.59, 2.04, 8.09], [4.59, 4.5, 8.09], [3.06, 6.53, 9.45], [3.06, 3.27, 10.2], [3.06, 6.53, 11.42], [4.59, 3.26, 11.5], [4.59, 5.24, 11.46], [4.59, 1.29, 11.45], [3.06, 3.27, 12.74], [3.06, 0.0, 13.43], [3.06, 3.27, 14.72], [4.59, 0.0, 14.72], [4.59, 1.98, 14.72], [4.59, 4.55, 14.72], [3.06, 0.0, 16.01], [3.06, 3.27, 16.69], [3.06, 0.0, 17.98], [4.59, 3.27, 17.98], [4.59, 5.24, 17.98], [4.59, 1.29, 17.98], [3.06, 3.27, 19.27], [3.06, 0.0, 19.96], [3.06, 3.26, 21.26], [4.58, 6.53, 21.21], [4.59, 1.97, 21.26], [4.58, 4.55, 21.25], [3.06, 6.51, 22.51], [3.05, 3.26, 23.27], [3.07, 0.01, 24.45], [4.58, 3.26, 24.58], [4.6, 5.28, 24.57], [4.59, 1.25, 24.45], [3.03, 3.46, 25.85], [3.5, 3.79, 50.69], [0.44, 1.82, 50.69], [2.8, 1.59, 49.69], [5.86, 4.02, 49.69], [2.02, 5.13, 49.38], [5.08, 0.49, 49.38], [5.03, 3.71, 47.38], [1.97, 1.91, 47.38], [5.69, 1.07, 46.9], [2.63, 4.54, 46.9], [0.28, 5.16, 46.11], [3.33, 0.46, 46.11], [3.34, 3.75, 44.35], [0.27, 1.87, 44.35], [2.67, 1.18, 43.67], [5.72, 4.43, 43.67], [1.99, 5.13, 42.98], [5.05, 0.47, 42.99], [5.05, 3.74, 41.21], [1.98, 1.87, 41.22], [5.72, 1.18, 40.53], [2.66, 4.44, 40.53], [0.27, 5.14, 39.85], [3.33, 0.49, 39.85], [3.34, 3.75, 38.08], [0.27, 1.87, 38.08], [2.67, 1.18, 37.4], [5.72, 4.43, 37.39], [1.99, 5.13, 36.71], [5.05, 0.47, 36.71], [5.05, 3.74, 34.94], [1.98, 1.87, 34.94], [5.72, 1.18, 34.26], [2.66, 4.44, 34.26], [0.27, 5.14, 33.57], [3.33, 0.49, 33.57], [3.33, 3.75, 31.82], [0.29, 1.9, 31.83], [2.62, 1.21, 31.07], [5.72, 4.4, 31.09], [2.0, 5.11, 30.42], [5.01, 0.49, 30.55], [5.1, 3.8, 28.6], [2.03, 1.89, 28.54], [5.74, 1.11, 28.27], [2.73, 4.38, 27.91], [0.4, 5.33, 27.45], [3.46, 0.41, 27.32]], "relaxed_positions_A": [[6.12, 0.0, 6.91], [6.12, 3.27, 8.3], [1.53, 6.53, 8.05], [1.53, 2.04, 8.09], [1.53, 4.5, 8.09], [0.0, 6.53, 9.45], [6.12, 3.27, 10.2], [0.0, 6.53, 11.42], [1.53, 3.26, 11.5], [1.53, 5.24, 11.46], [1.53, 1.29, 11.45], [0.0, 3.27, 12.74], [0.0, 0.0, 13.43], [0.0, 3.27, 14.72], [1.53, 0.0, 14.72], [1.53, 1.98, 14.72], [1.53, 4.55, 14.72], [0.0, 0.0, 16.01], [0.0, 3.27, 16.69], [0.0, 0.0, 17.98], [1.53, 3.27, 17.98], [1.53, 5.24, 17.98], [1.53, 1.29, 17.98], [0.0, 3.27, 19.27], [0.0, 0.0, 19.96], [6.12, 3.24, 21.25], [1.53, 6.51, 21.25], [1.54, 1.96, 21.24], [1.53, 4.54, 21.26], [0.0, 6.51, 22.54], [6.1, 3.22, 23.23], [0.01, 6.38, 24.53], [1.5, 3.2, 24.53], [1.57, 5.19, 24.39], [1.49, 1.2, 24.52], [6.08, 2.88, 25.79], [3.06, 0.0, 6.91], [3.06, 3.27, 8.3], [4.59, 6.53, 8.05], [4.59, 2.04, 8.09], [4.59, 4.5, 8.09], [3.06, 6.53, 9.45], [3.06, 3.27, 10.2], [3.06, 6.53, 11.42], [4.59, 3.26, 11.5], [4.59, 5.24, 11.46], [4.59, 1.29, 11.45], [3.06, 3.27, 12.74], [3.06, 0.0, 13.43], [3.06, 3.27, 14.72], [4.59, 0.0, 14.72], [4.59, 1.98, 14.72], [4.59, 4.55, 14.72], [3.06, 0.0, 16.01], [3.06, 3.27, 16.69], [3.06, 0.0, 17.98], [4.59, 3.27, 17.98], [4.59, 5.24, 17.98], [4.59, 1.29, 17.98], [3.06, 3.27, 19.27], [3.06, 0.0, 19.96], [3.06, 3.25, 21.26], [4.59, 6.52, 21.25], [4.59, 1.96, 21.25], [4.59, 4.54, 21.26], [3.06, 6.5, 22.54], [3.04, 3.2, 23.24], [3.06, 0.01, 24.53], [4.57, 3.19, 24.53], [4.55, 5.19, 24.49], [4.63, 1.2, 24.39], [3.02, 3.5, 25.8], [3.48, 4.08, 50.35], [0.41, 2.12, 50.35], [2.77, 1.89, 49.35], [5.83, 4.32, 49.35], [1.99, 5.42, 49.05], [5.05, 0.78, 49.05], [5.0, 4.0, 47.04], [1.94, 2.2, 47.04], [5.66, 1.37, 46.57], [2.61, 4.84, 46.56], [0.25, 5.45, 45.77], [3.31, 0.76, 45.77], [3.31, 4.05, 44.02], [0.24, 2.16, 44.01], [2.64, 1.47, 43.33], [5.7, 4.73, 43.33], [1.96, 5.42, 42.65], [5.03, 0.76, 42.65], [5.03, 4.03, 40.87], [1.96, 2.16, 40.88], [5.69, 1.47, 40.2], [2.63, 4.73, 40.19], [0.24, 5.44, 39.51], [3.31, 0.78, 39.51], [3.31, 4.05, 37.74], [0.24, 2.16, 37.74], [2.64, 1.47, 37.06], [5.7, 4.73, 37.05], [1.96, 5.42, 36.37], [5.03, 0.76, 36.37], [5.03, 4.03, 34.6], [1.96, 2.16, 34.6], [5.69, 1.47, 33.92], [2.63, 4.73, 33.92], [0.24, 5.44, 33.23], [3.31, 0.78, 33.23], [3.31, 4.04, 31.47], [0.25, 2.18, 31.48], [2.62, 1.47, 30.78], [5.69, 4.74, 30.78], [1.97, 5.41, 30.1], [5.01, 0.82, 30.11], [5.06, 4.15, 28.29], [2.0, 2.11, 28.28], [5.69, 1.65, 27.73], [2.64, 4.59, 27.69], [0.36, 5.66, 27.06], [3.42, 0.61, 27.04]], "largest_force_eV_per_A": 0.066}, "run_times": ["structure search with the learned potential PET-MAD and D3 (120 atoms): 240 s on 16 vCPUs (AMD EPYC).", "r²SCAN+rVV10 potentials and edges of a bulk crystal in our DFT code, 2 runs (6 to 12 atoms): 4 to 6 s each on 16 vCPUs (AMD EPYC).", "HSE06 band edges of a bulk crystal in our DFT code, 2 runs (6 to 12 atoms): 16 to 35 s each on 16 vCPUs (Intel Xeon).", "r²SCAN+rVV10 relaxation of a slab in our DFT code, 5 runs (48 to 120 atoms): 59 to 3,801 s each on 16 vCPUs (AMD EPYC).", "r²SCAN+rVV10 single point of a slab in our DFT code, 3 runs (48 to 120 atoms): 67 to 502 s each on 16 vCPUs (AMD EPYC, Intel Xeon)."]}